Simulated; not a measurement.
{"property": "how strain changes a point defect's energies", "host": "monoclinic HfO2", "formula": "HfO2", "defect": "Lu on a site of Hf paired with Si on a site of Hf", "symbol": "Lu_Hf–Si_Hf", "method": "Plane-wave PAW DFT, in a supercell of 144 sites with one k-point away from Γ, Gaussian smearing of 0.01 eV and no symmetry, at 0 K and without vibrations, dispersion or spin–orbit coupling. Each charge starts from its own lowest site, structure and spin, which a search of many sites, rebonded shapes and random moves had found in r²SCAN and HSE06, without strain and with an older build. HSE06 relaxed the atoms to 0.005 eV/Å without strain, and to 0.01 at each strain of the series. DD-r²SCAN and r²SCAN each moved the atoms again, without strain. Each method has its own lattice and elastic constants, and its cutoff's middle is 510 eV in HSE06, 570 eV in DD-r²SCAN and 570 eV in r²SCAN. DD-r²SCAN is a dielectric-dependent global hybrid on r²SCAN, whose 22.0% of exact exchange is the inverse of r²SCAN's optical permittivity. Each relaxed cell was searched for lower electronic states. A strained one starts from the unstrained structure and magnetic order, so another form may come lower under strain. Dipoles come from the stress less the perfect supercell's, averaged over the defect's own symmetry. Charged formation energies have Kumagai and Oba's correction, with r²SCAN's static permittivity and its slope in the strain. Their dipoles take the band edge's own slope, in place of the program's estimated offset.", "known_error": "Against measurements, and as a share of their mean size, HSE06 missed the volumes of 12 dopants in Si, Ge, GaAs and diamond by 20% on average, the pressure shifts of 16 levels in Si, Ge, GaAs and InP by 19%, and the traceless dipoles of 6 defects in Si and diamond by 26%, with every clear sign right. Most of those levels' shifts are largely the band's own. No other host was checked, and so no oxide or nitride.", "definitions": "Strain and stress are positive in tension. The conventional cell's a lies along x and its b in the plane of x and y, and tensors are listed as xx, yy, zz, yz, xz and xy. The elastic dipole is minus the formation energy's slope in the strain, with the atoms' chemical potentials fixed. The relaxation volume is that energy's slope in the pressure, where 1 Å³ is 6.24 meV/GPa. It's the crystal's change of volume at a fixed number of sites. An atom's listed neighbours are only its nearest, and may leave out bonds that are over about a tenth longer. A charged defect's values depend on where its electrons go, and have the Fermi level tied to the valence band's top unless they name the conduction band. Where a strain splits either edge, dipoles and slopes take its mean, while the series takes the highest valence state and the lowest conduction one. Under biaxial strain the crystal is a film on the named plane with a free face, and under uniaxial stress a bar along the named direction with free sides, both by linear elasticity. The values hold only for the printed form and its copies under the host's symmetry. Any form on an unlike site or along an unlike bond wasn't strained, though it can lie close in energy and have slopes of the other sign.", "notes": ["By the search it can also take the charge -3, -2, 0 and +1, at which it wasn't strained."], "host_crystal": {"space_group": "P2_1/c", "a_b_c_Å": {"HSE06": [5.127, 5.174, 5.302], "DD-r²SCAN": [5.102, 5.164, 5.274], "r²SCAN": [5.113, 5.182, 5.295]}, "β_in_HSE06_degrees": 99.6, "volume_per_atom_Å3": {"HSE06": 11.56, "DD-r²SCAN": 11.42, "r²SCAN": 11.53}, "bulk_modulus_GPa": {"HSE06": 209, "DD-r²SCAN": 202, "r²SCAN": 195}, "elastic_constants_in_HSE06_GPa": {"C11": 358, "C12": 180, "C13": 107, "C15": 45, "C22": 421, "C23": 174, "C25": -9, "C33": 305, "C35": 2, "C44": 97, "C46": -11, "C55": 101, "C66": 141}, "band_gap_eV": {"HSE06": 5.72, "DD-r²SCAN": 6.59, "r²SCAN": 4.59}, "gap_under_pressure_meV_per_GPa": {"HSE06": 0.4, "DD-r²SCAN": 7.8, "r²SCAN": 5.4}, "dipole_to_add_per_unit_charge_for_the_conduction_band_in_HSE06_eV": [0.9, 1.7, -2.1, 0.0, -2.7, 0.0]}, "states": [{"charge": -1, "net_spin_μB": 0, "structure_in_HSE06": {"point_group_within_0.1_Å": "1", "in_words": "One Si has 4 O at 1.63 to 1.70 Å, and lies 0.55 Å from a site of Hf, which in the perfect crystal has 7 neighbours at a mean 2.15 Å. One Lu has 7 O at 2.12 to 2.32 Å and 1 Si at 3.01 Å, and lies on a site of Hf, which in the perfect crystal has 7 neighbours at a mean 2.15 Å. The host's other largest moves are O by 0.59 Å, O by 0.50 Å, O by 0.36 Å and O by 0.35 Å.", "nearest_atoms_Å": ["Si -0.96 0.16 -1.15", "Lu 0.95 -0.16 1.15", "O 0.30 -0.84 -0.89", "O -0.34 1.52 -1.88", "O -1.99 -0.78 -2.12", "O -1.00 0.78 0.42", "O -0.26 -1.73 1.90", "O 1.69 1.35 2.57", "O 2.59 -1.34 0.11", "O 2.10 1.41 -0.11", "O 2.14 -1.26 2.82", "O -2.77 1.53 -2.88", "O -3.36 1.50 0.04"]}, "Bader_charges_and_volumes_in_HSE06": "Si +3.28 e and 3.2 Å³; Lu +2.24 e and 11.4 Å³; the perfect host's Hf +2.77 e and 9.8 Å³; the perfect host's O -1.39 e and 12.5 Å³", "elastic_dipole_eV": {"HSE06": [9.8, -1.8, 5.2, -6.2, -3.6, -8.0], "DD-r²SCAN": [10.5, -2.4, 6.8, -6.8, -3.9, -8.2], "r²SCAN": [9.9, -2.2, 6.2, -6.2, -3.6, -8.0]}, "relaxation_volume_Å3": {"HSE06": 5.3, "DD-r²SCAN": 7.0, "r²SCAN": 6.6}, "relaxation_volume_with_the_Fermi_level_at_the_conduction_band_Å3": {"HSE06": 5.2, "DD-r²SCAN": 5.8, "r²SCAN": 5.8}, "slopes_of_the_formation_energy": {"meV_per_%_of_biaxial_strain": {"(0 0 1)": {"HSE06": -44, "DD-r²SCAN": -28, "r²SCAN": -29}}, "meV_per_%_of_strain_under_uniaxial_stress": {"[1 0 0]": {"HSE06": -115, "DD-r²SCAN": -130, "r²SCAN": -121}}}}], "agreement_of_the_methods": "Each of the defect's volumes and slopes has 3 methods. Of the 4 that aren't close to zero, they agree on every sign, and their range is a median 18% of the largest size.", "series_in_HSE06": {"hydrostatic_pressure": {"volume_change_%": [-1.5, 0.0, 1.5], "pressure_GPa": [3.05, 0.0, -3.16], "band_gap_eV": [5.732, 5.718, 5.723], "charge_-1": {"change_in_formation_energy_meV": [109, 0, -98], "mean_distance_from_Si_to_its_4_nearest_O_Å": [1.669, 1.669, 1.67], "mean_distance_from_Lu_to_its_7_nearest_O_Å": [2.24, 2.251, 2.263]}}, "biaxial_strain_on_(0 0 1)": {"strain_%": [-2.0, -1.0, 0.0, 1.0, 2.0], "stress_GPa": [-8.91, -4.41, 0.0, 4.24, 8.28], "volume_change_per_unit_strain": 1.08, "band_gap_eV": [5.882, 5.782, 5.718, 5.67, 5.63], "rise_of_the_valence_top_beyond_its_mean_slope_meV": [-37, -8, 0, -7, -28], "charge_-1": {"change_in_formation_energy_meV": [30, 27, 0, -58, -154], "mean_distance_from_Si_to_its_4_nearest_O_Å": [1.667, 1.668, 1.669, 1.67, 1.669], "mean_distance_from_Lu_to_its_7_nearest_O_Å": [2.233, 2.242, 2.251, 2.26, 2.27]}}, "uniaxial_stress_along_[1 0 0]": {"strain_%": [-1.0, 0.0, 1.0], "stress_GPa": [-2.48, 0.0, 2.59], "volume_change_per_unit_strain": 0.49, "band_gap_eV": [5.737, 5.718, 5.7], "charge_-1": {"change_in_formation_energy_meV": [112, 0, -119], "mean_distance_from_Si_to_its_4_nearest_O_Å": [1.67, 1.669, 1.668], "mean_distance_from_Lu_to_its_7_nearest_O_Å": [2.248, 2.251, 2.255]}}}, "run_times": ["HSE06 relaxation and search for lower states of the perfect supercell, in the DFT code (144 atoms): 42 s on one H200.", "HSE06 relaxation and search for lower states, in the DFT code (144 atoms): 45 s on one H100.", "HSE06 relaxations and searches for lower states under strain of the perfect supercell, in the DFT code, 2 runs (144 atoms): 76 to 92 s each on one H200.", "HSE06 relaxations and searches for lower states under strain of the perfect supercell, in the DFT code (144 atoms): 138 s on one H100.", "HSE06 relaxations and searches for lower states under strain, in the DFT code (144 atoms): 305 s on one H100.", "DD-r²SCAN relaxation and search for lower states of the perfect supercell, in the DFT code (144 atoms): 56 s on one H200.", "DD-r²SCAN relaxation and search for lower states, in the DFT code (144 atoms): 58 s on one H100.", "r²SCAN relaxation and search for lower states of the perfect supercell, in the DFT code (144 atoms): 178 s on 16 vCPUs (AMD EPYC).", "r²SCAN relaxation and search for lower states, in the DFT code (144 atoms): 268 s on 16 vCPUs (Intel Xeon 6975P-C)."]}